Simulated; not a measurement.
{"property": "local vibrational modes of a defect", "host": "zinc-blende ZnTe", "formula": "ZnTe", "defect": "an interstitial H paired with an interstitial H", "symbol": "H_i–H_i", "charge": "0", "space_group_of_the_host": "F-43m", "series": ["Local modes of an interstitial H paired with another defect, in zinc-blende ZnTe", "Local modes of H_i–H_i in zinc-blende ZnTe, by charge", "Local modes of H_i–H_i(0) across hosts"], "method": "Every value is calculated by DFT, and not measured, in the plane-wave PAW program VASP 6.6.1, and is in the meta-GGA r²SCAN unless it's under another method's name. The cell has 64 sites, on the lattice of r²SCAN in our DFT code, with a shifted 2×2×2 k-mesh, a cutoff of 500 eV and the PAW files H_GW, Te_GW and Zn_GW. Each run began with a rough one in PBEsol. The form and spin that it starts from were the lowest at this charge in HSE06, in a search of many sites, shapes and spins in our DFT code, on an earlier build, in which this charge is stable for some Fermi levels. That leaves out states whose carrier spreads into the host's bands. Such a search misses a lower form in about 4% of cases. r²SCAN relaxed that start, and moved each light atom (H#2 and H#1) by ±0.02 Å along three axes. The other force constants began as the perfect supercell's in r²SCAN, with guessed springs for new bonds. Those that a local mode needs were then calculated, by further moves along it, until at least 95% of it lay along calculated moves. That analysis is by our own code. To compare methods, r²SCAN, the screened hybrid HSE06 and the GGAs PBEsol and RPBE were each set to relax the defect in a cell of 64 sites with one k-point, and to move it there along the highest of those modes, up to three (only the highest of a degenerate set), allowing for a small change in their shape. All keep that one lattice. Each method's own would change its values. A stretch's anharmonic levels solve Schrödinger's equation on r²SCAN's curve along that mode alone. That leaves out its coupling to bends, rotation and the neighbours' own motion, which matters most for H between two atoms or in a strong hydrogen bond. There is no dispersion term, spin–orbit coupling, temperature or zero-point expansion of the lattice.", "lab_check": "For modes of H, r²SCAN passed a check against 43 measured lines, mostly stretches, in Si, Ge, III–V and II–VI compounds and oxides. Taking the anharmonic fundamental where one is given, it was 3.3% off on average and 12% at worst, and its changes between defects in one host were 15% off, with the right sign in all 61 that were over 3%. Ten of those stretches have only a harmonic value, which was 5% too high on average. With the same anharmonic shifts, HSE06 was about 4% off (mostly too high), PBEsol 6% (mostly too low) and RPBE 3%. Over both H and heavier atoms, 45 isotope shifts were 4.6% off. Most of the measured lines were read in abstracts, reviews and tables, and no mode in a gap of the host's bands was among them.", "known_error": "No larger cell was tried in this host. In silicon, a cell of this size with this k-mesh mostly gave wavenumbers up to 3% lower than one of 216 sites, and another structure for H beside Pt or Ag. Harder PAW files at 950 eV changed 115 defects' modes by 0.5% on average and 7% at most. Moving every atom changed three defects' by at most 0.2%. A mode near a band's edge can count as local in one cell and not in another, and one can be missed if it's weakly localised, above all in a gap, or if it lies mostly on a displaced neighbour. Under 1,000 cm⁻¹ HSE06's values, which come from its forces, are now and then rough. ", "definitions": "A local mode here lies outside the perfect crystal's phonon bands (over 1% above their top, or in a gap and 2.5% clear of them), and has at least 30% of its kinetic energy on the light atoms and their neighbours. The defect's other atoms may have modes of their own, which are given apart, and only where they were calculated and lie over 2% above the bands. The point group is that of the atoms within about 3 Å of the defect, to 0.05 Å. Modes that it makes degenerate are given as one, at their mean, since the cell's shape and its k-points can split them, and can lower the point group too. Wavenumbers are harmonic unless they're called anharmonic, and are for each element's commonest isotope. Whether a mode shows in infrared absorption or Raman scattering isn't calculated. A light atom's force constants and own wavenumbers are with every other atom held, along its three principal axes, and aren't lines of a spectrum. Its quartiles are those of the wavenumbers among which its kinetic energy along that axis is shared once all atoms move. Inside the host's bands these are rough, since they rest mostly on the perfect crystal's force constants, and are no sharp lines. A small v is a vacancy.", "structure_in_r²SCAN": {"shape": "One H lies between the sites, with 1 H at 0.75 Å, 4 Zn at 2.47 to 2.91 Å and 1 Te at 2.71 Å. One H lies between the sites, with 1 H at 0.75 Å, 4 Zn at 2.49 to 2.94 Å and 1 Te at 2.71 Å. Those two atoms are 0.75 Å apart.", "point_group": "within 0.15 Å of D2d", "atoms_Å": {"H#1": "0.000 0.000 0.000", "H#2": "0.745 0.037 -0.031", "Zn#3": "1.913 1.570 1.540", "Te#4": "3.451 0.017 -0.016", "Zn#5": "-1.172 -1.539 1.541", "Zn#6": "-1.167 1.569 -1.568", "Zn#7": "1.913 -1.539 -1.568"}, "largest_force_left_eV/Å": 0.004}, "electrons_in_r²SCAN": {"net_spin_μB": 0, "least_gap_within_one_spin_at_the_k_point_eV": 2.45, "energies_of_other_net_spins_above_it_unrelaxed_with_64_sites_and_one_k_point_eV": {"2 μB": 2.41}}, "top_of_the_host's_phonon_bands_in_r²SCAN": "204 cm⁻¹, from the force constants of a perfect cell of 216 sites. Those lack the long-range field of the longest longitudinal optical waves, which may lie higher, or in a gap. Without that field a gap among the optical bands can also close, and a mode in it then isn't listed.", "local_modes": [{"r²SCAN_wavenumber_cm⁻¹": 4229, "degeneracy": 1, "lies": "1978% above the host's phonon bands", "motion": "It mainly stretches H#1–H#2.", "shares_of_its_kinetic_energy": {"H#1": 0.5, "H#2": 0.5}, "moves_for_a_longest_of_1": {"H#1": "-1.00 -0.05 0.04", "H#2": "1.00 0.05 -0.04"}, "changes_of_bonds_with_those_moves": {"H#1–H#2": 2.0}, "direction_of_H#2's_move": "4° from a ⟨100⟩ direction", "isotopes_in_r²SCAN": [{"change": "D in place of H at H#2 and H#1", "wavenumber_cm⁻¹": 2992, "shift_cm⁻¹": -1237.6, "ratio_of_H's_to_D's": 1.414}], "anharmonic_in_r²SCAN": {"fundamental_cm⁻¹": 3960, "change_from_the_harmonic_%": -6.4, "first_overtone_cm⁻¹": 7640, "fundamental_with_D_cm⁻¹": 2858, "ratio_of_H's_to_D's": 1.385, "change_in_H#2–H#1_in_Å_and_energy_in_eV": ["-0.320 4.199", "-0.160 0.630", "0.000 0.000", "0.160 0.304", "0.320 0.897", "0.480 1.520", "0.640 2.077"]}, "by_method_with_64_sites_and_one_k_point_cm⁻¹": {"r²SCAN": 4245, "HSE06": 4232, "PBEsol": 3933, "RPBE": 4161}, "methods'_range_as_%_of_their_mean": 7.5}, {"r²SCAN_wavenumber_cm⁻¹": 570, "degeneracy": 2, "split_in_this_cell_into_cm⁻¹": [572, 569], "lies": "180% above the host's phonon bands", "motion": "The H₂ molecule mainly rattles as a whole.", "shares_of_its_kinetic_energy": {"H#2": 0.51, "H#1": 0.49}, "isotopes_in_r²SCAN": [{"change": "D in place of H at H#2 and H#1", "wavenumber_cm⁻¹": 405, "shift_cm⁻¹": -165.5, "ratio_of_H's_to_D's": 1.409}], "by_method_with_64_sites_and_one_k_point_cm⁻¹": {"r²SCAN": 575, "HSE06": 577, "PBEsol": 546, "RPBE": 561}, "methods'_range_as_%_of_their_mean": 5.5}, {"r²SCAN_wavenumber_cm⁻¹": 539, "degeneracy": 1, "lies": "165% above the host's phonon bands", "motion": "The H₂ molecule mainly rattles as a whole.", "shares_of_its_kinetic_energy": {"H#1": 0.5, "H#2": 0.49}, "moves_for_a_longest_of_1": {"H#1": "1.00 -0.07 0.04", "H#2": "1.00 -0.07 0.02"}, "direction_of_H#1's_move": "5° from a ⟨100⟩ direction", "isotopes_in_r²SCAN": [{"change": "D in place of H at H#2 and H#1", "wavenumber_cm⁻¹": 383, "shift_cm⁻¹": -156.0, "ratio_of_H's_to_D's": 1.407}], "by_method_with_64_sites_and_one_k_point_cm⁻¹": {"r²SCAN": 533, "HSE06": 530, "PBEsol": 500, "RPBE": 518}, "methods'_range_as_%_of_their_mean": 6.3}, {"r²SCAN_wavenumber_cm⁻¹": 154, "degeneracy": "unclear, as this cell splits it from a partner, or mixes it with another mode, or its partner was missed", "lies": "in the gap between the host's phonon bands, from 142 to 164 cm⁻¹", "motion": "The H₂ molecule turns, and its turning is far from harmonic.", "shares_of_its_kinetic_energy": {"H#1": 0.23, "Zn#5": 0.12, "Zn#7": 0.1, "H#2": 0.1, "Te#4": 0.1, "Zn#3": 0.08, "Zn#6": 0.07}, "moves_for_a_longest_of_1": {"H#1": "-0.02 0.81 0.59", "H#2": "0.02 -0.59 -0.30", "Zn#3": "0.03 -0.02 -0.06", "Te#4": "0.00 0.04 0.04", "Zn#5": "0.00 -0.06 -0.07", "Zn#6": "0.02 -0.03 -0.06", "Zn#7": "-0.04 -0.05 -0.05"}, "direction_of_H#1's_move": "9° from a ⟨110⟩ direction", "isotopes_in_r²SCAN": [{"change": "D in place of H at H#2 and H#1", "no_value": "It then mixes with other modes, or no longer counts as local."}]}], "light_atoms_in_r²SCAN": [{"atom": "H#2", "neighbours_Å": {"H#1": 0.746}, "principal_axes": [{"axis": "-1.00 -0.05 0.04", "force_constant_eV/Å²": 33.7, "own_wavenumber_cm⁻¹": 3014}, {"axis": "-0.01 0.72 0.69", "force_constant_eV/Å²": 0.87, "own_wavenumber_cm⁻¹": 484}, {"axis": "-0.06 0.69 -0.72", "force_constant_eV/Å²": 0.48, "own_wavenumber_cm⁻¹": 359}], "harmonic_zero_point_energy_saved_by_D_meV": 55}, {"atom": "H#1", "neighbours_Å": {"H#2": 0.746}, "principal_axes": [{"axis": "-1.00 -0.05 0.04", "force_constant_eV/Å²": 33.7, "own_wavenumber_cm⁻¹": 3015}, {"axis": "-0.07 0.67 -0.74", "force_constant_eV/Å²": 0.86, "own_wavenumber_cm⁻¹": 482}, {"axis": "-0.01 0.74 0.67", "force_constant_eV/Å²": 0.44, "own_wavenumber_cm⁻¹": 343}], "harmonic_zero_point_energy_saved_by_D_meV": 54}], "bonds_by_method_with_64_sites_and_one_k_point_Å": {"H#1–H#2": {"r²SCAN": 0.746, "HSE06": 0.75, "PBEsol": 0.774, "RPBE": 0.751}}, "host_crystal": {"primitive_cell_Å": ["3.0570 -3.0570 0.0000", "-3.0570 0.0000 -3.0570", "3.0570 3.0570 0.0000"], "supercell_matrices": {"64 sites": [[-2, -4, -2], [-2, 0, 2], [-2, 0, -2]]}}, "run_times": ["r²SCAN relaxation, force constants and local modes, in VASP, in the small cell, on a 2×2×2 k-mesh (66 atoms): 11,280 s on 32 vCPUs (AMD EPYC).", "r²SCAN relaxation and displacements, in VASP, in the small cell (66 atoms): 1,544 s on 16 vCPUs (Intel Xeon).", "HSE06 relaxation and displacements, in VASP, in the small cell (66 atoms): 2,778 s on 32 vCPUs (AMD EPYC).", "PBEsol relaxation and displacements, in VASP, in the small cell (66 atoms): 610 s on 16 vCPUs (Intel Xeon).", "RPBE relaxation and displacements, in VASP, in the small cell (66 atoms): 688 s on 16 vCPUs (AMD EPYC).", "r²SCAN single point at another spin, in VASP, in the small cell (66 atoms): 177 s on 32 vCPUs (AMD EPYC)."]}